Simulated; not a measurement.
{"formula": "Fr3Au4", "space_group": "Cmcm", "property": "Bader charges", "method": {"name": "r²SCAN, with Bader's analysis of the density", "program": "our DFT code", "known_error": "In our tests on over 100 crystals, our DFT code's and VASP's mean charges of an element differed by 0.01 e in the median, and by about 0.3 e at most, in perchlorates, where our DFT code's match a calculation with all the electrons."}, "notes": ["Sites are numbered by element in the order of the structure's list, and are given only where an element's atoms differ by 0.05 e or more.", "A Bader charge is not an oxidation state: in a salt it's usually smaller, and in an alloy it also counts how the atoms share the space.", "Our own script averages the atoms' charges, and gives any maximum of the density on a bond between two like atoms of a non-metal or metalloid to those atoms.", "Electrons between the atoms, as in an electride, count as an atom's unless the density has a maximum there.", "The values leave out spin–orbit coupling.", "The remaining notes are on the crystal's structure and ground state.", "Rough estimates, from structures that learned potentials relaxed, put some other structures of this formula higher, and DFT didn't calculate them.", "Nearly all the compounds of Fr from which the hull is built are copies of like elements' compounds, so a missing competing phase is likelier than usual."], "values": {"mean_charges_e": {"Fr": 0.73, "Au": -0.55}, "charges_of_unlike_sites_e": {"Au1": -0.5, "Au2": -0.68, "Au3": -0.5}, "mean_basin_volumes_Å3": {"Fr": 40.5, "Au": 31.2}}, "structure": {"cell": {"a": 5.193, "b": 12.592, "c": 15.069}, "sites": [["Fr", "4c", 0, 0.0492, 0.25], ["Fr", "8f", 0, 0.2587, 0.605], ["Au", "4a", 0, 0, 0], ["Au", "4c", 0, 0.374, 0.25], ["Au", "8f", 0, 0.4471, 0.0792]], "relaxed_in": "r²SCAN", "starting_structure": "a guess, made by putting other elements into another crystal's structure, with its cell estimated from like compounds, by learned potentials and a fit to DFT's volumes"}, "ground_state": {"method": "r²SCAN", "program": "our DFT code", "energy_above_hull_meV_per_atom": 11, "magnetic_order": "none"}, "run_times": {"this_property": ["Our DFT code, r²SCAN single point with Bader charges (14 atoms, 192 k-points): 64 s on 16 vCPUs (Intel Xeon)."]}}